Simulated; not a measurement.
{"material": "P2₁/c Pt₅Se₄(001) on P4₂/mnm MgF₂(110)", "family": "metals on semiconductors and insulators", "design": {"substrate": "MgF2", "film": "Pt5Se4", "fit": 1}, "method": "One abrupt interface between two stoichiometric slabs in vacuum, at 0 K, with the film strained to the substrate. Indices are on the axes of each space group's standard setting. Each crystal was relaxed beforehand in r²SCAN+rVV10 in VASP. The learned potential PET-MAD ranked its faces and endings, and with D3 chose the arrangement, and but for magnetic metals and some other magnets set the film's thinning and inner displacements and each slab's far face, which DFT holds as they are. r²SCAN+rVV10 in our DFT code (PAW, 480 eV, dipole correction) relaxed up to 6 Å on each side of the interface, and the same atoms of each slab alone, for up to three pairs of endings. The values are those of the pair with the highest work of separation less the cost of its two cuts, which is the potential's less what the bare slabs gain in DFT. Band edges are those of the unstrained bulk crystals in HSE06, plus any spin–orbit shift from r²SCAN in VASP, lined up by the atoms' potentials in each slab's middle, and followed to the interface along any field there.", "check_against_measurements": {"summary": "The barriers were compared with published measurements on 249 pairs, whatever face was measured and with a pair's two barriers related by its measured gap, and were 0.45 eV off for electrons and 0.53 for holes (root mean square), with the largest misses on wide gaps. Their differences between two substrates under one metal beat predicting none, though for electrons only narrowly without the gaps of over 5 eV, but those between two metals on one substrate didn't: they were 0.44 eV off against 0.38, though 70% of those measured at 0.2 eV or more had the right sign. The works were compared with those of 62 pairs, mostly from liquid drops on ceramics or glass and then raised by 28% (the median by which the solid metals' calculated surface energies exceed their liquids' measured surface tensions), and were 0.76 J/m² too high on average, most of all on nitrides, SiC and diamond, and their differences were worse than predicting none (1.04 against 0.54 J/m²). The dipole is unchecked. Where two metals' barriers were calculated to differ by 0.65 eV or more, the measured difference was typically a third of that, so a ranking of metals is the calculation's, and may not hold in real contacts. The 25 electron barriers that were calculated at 0.6 eV or less, with 1.5 eV or more for holes, were 0.5 eV too low on average. About a fifth of the library was added after this comparison: most of its magnets, ordered alloys and semimetals, every crystal of over 24 atoms, and those with Pr, Nd or a noble gas. Eleven electron barriers with those metals, seven of them Cr's, were then 0.77 eV off, or 0.43 without Cr on BN, which was 2.2 eV too low. Three more were stopped unfinished.", "properties": {"electron barrier": {"bar": "missed, with an error in a change of substrate of 0.63 eV, against a bar of 0.40 and 1.31 for predicting no change", "least_change_taken_as_resolved": "0.65 eV"}, "hole barrier": {"bar": "missed, with an error in a change of substrate of 0.80 eV, against a bar of 0.40 and 1.71 for predicting no change", "least_change_taken_as_resolved": "0.8 eV"}}, "failed": {"a barrier's change between two metals on one substrate": "an error of 0.44 eV, against a bar of 0.40 and 0.38 for predicting no change", "work of separation": "an error in a change of 1.04 J/m², against a bar of 0.45 and 0.54 for predicting no change"}}, "known_limit": "Against measurements of liquid metals on crystals with a gap, this method's works of separation did worse than predicting no change. They are those of ideal, clean faces, and can be many times the measured ones, above all on diamond, SiC and nitrides.", "warnings": ["Nothing tests how far the two crystals would react in time, or whether this interface could be grown. Other faces, endings or oxygen contents can give very different values."], "substrate": {"formula": "MgF2", "space_group": "P4_2/mnm", "lattice_lengths_A": [4.586, 4.586, 3.027], "face": "(110)", "cells_in_the_ending": 1, "outer_planes_before_relaxing": "F, Mg₂F₂ at 1.3 Å, F at 2.6 Å", "on_the_relaxed_bare_face": "each element's outermost atom lies at a depth of 0.0 Å for F and 1.1 Å for Mg", "hse06_gap_eV": 9.63, "r2scan_rvv10_gap_without_spin_orbit_coupling_eV": 8.14, "spin_orbit_coupling_included": false, "bare_ionisation_energy_eV": 11.38, "bare_electron_affinity_eV": 1.74}, "film": {"formula": "Pt5Se4", "space_group": "P2_1/c", "lattice_lengths_A": [6.603, 4.636, 11.174], "face": "(001)", "cells_in_the_ending": 1, "outer_planes_before_relaxing": "Pt, Se₂ at 0.3 Å, Pt₃ at 1.9 Å", "on_the_relaxed_bare_face": "each element's outermost atom lies at a depth of 0.0 Å for Pt and 0.1 Å for Se", "note": "The lattice lengths are the unstrained crystal's, and the bare levels the strained film's.", "bare_work_function_eV": 5.25}, "fit": "2 cells of Pt₅Se₄(001) on 3 of MgF₂(110), with [100] along [1-10], in 58.9 Å² and 162 atoms; the film is strained by −1.8% and −2.1% in the plane and +2.2% along its normal", "values": {"electron_barrier_eV": 2.92, "hole_barrier_eV": 6.72, "work_of_separation_J_per_m2": 0.36, "shortest_distance_across_A": 2.46, "interface_dipole_eV": 0.59}, "standard_errors": {}, "definitions": {"electron_barrier_eV": "The substrate's conduction edge less the Fermi level.", "hole_barrier_eV": "The Fermi level less the substrate's valence edge.", "work_of_separation_J_per_m2": "The energy to part the interface into two relaxed slabs, with the film still strained.", "shortest_distance_across_A": "The shortest distance between an atom of the substrate and one of the film.", "interface_dipole_eV": "How far joining raises the film's levels against the substrate's, from where a common vacuum level puts them."}, "search": ["the learned potential PET-MAD, with D3's dispersion, relaxed 32 placings, and has a work of separation of 0.41 J/m² for this one", "MgF₂ ends, before relaxing and in one cell of its face, in F, Mg₂F₂ at 1.3 Å, F at 2.6 Å", "Pt₅Se₄ ends, before relaxing and in one cell of its face, in Pt, Se₂ at 0.3 Å, Pt₃ at 1.9 Å"], "other_endings": [], "bonding": "shortest distance across 2.46 Å (Pt–F, the film's atom first); contacts within 1.17 times their covalent radii and 0.7 Å of both atoms' shortest: none", "structure": {"cell_A": [[0.0, 6.486, 0.0], [-9.08, 0.0, 0.0], [0.0, 0.0, 50.4]], "symbols": "F Mg Mg F F F F Mg Mg F F F F Mg Mg F F F F Mg Mg F F F F Mg Mg F F F F Mg Mg F F F F Mg Mg F F F F Mg Mg F F F F Mg Mg F F F F Mg Mg F F F F Mg Mg F F F F Mg Mg F F F F Mg Mg F F F F Mg Mg F F F F Mg Mg F F F F Mg Mg F F F F Mg Mg F F F F Mg Mg F F F Pt Se Se Pt Pt Pt Se Se Pt Pt Se Se Pt Pt Pt Se Se Pt Pt Se Se Pt Pt Pt Se Se Pt Pt Se Se Pt Pt Pt Se Se Pt Pt Se Se Pt Pt Pt Se Se Pt Pt Se Se Pt Pt Pt Se Se Pt", "substrate_atoms": 108, "positions_from_the_learned_potential_A": [[-6.06, 0.01, 7.36], [-6.05, 3.24, 8.77], [-4.54, 0.0, 8.51], [-4.54, 2.02, 8.56], [-4.54, 4.47, 8.55], [-6.06, 6.48, 9.92], [-6.05, 3.25, 10.67], [-6.05, 0.0, 11.89], [-4.54, 3.24, 11.97], [-4.54, 5.2, 11.93], [-4.54, 1.29, 11.92], [-6.05, 3.24, 13.22], [-6.05, 0.0, 13.91], [-6.05, 3.24, 15.19], [-4.54, 0.0, 15.19], [-4.54, 1.96, 15.19], [-4.54, 4.52, 15.19], [-6.05, 0.0, 16.47], [-6.05, 3.24, 17.15], [-6.05, 0.0, 18.43], [-4.54, 3.24, 18.43], [-4.54, 5.21, 18.43], [-4.54, 1.28, 18.43], [-6.05, 3.24, 19.71], [-6.05, 0.0, 20.39], [-6.06, 3.24, 21.68], [-4.54, 6.49, 21.64], [-4.54, 1.96, 21.71], [-4.54, 4.53, 21.7], [-6.05, 6.48, 22.96], [-6.06, 3.24, 23.67], [-6.05, 6.48, 24.87], [-4.54, 3.25, 24.99], [-4.51, 5.25, 25.05], [-4.56, 1.24, 25.01], [-6.03, 3.38, 26.19], [-3.03, 0.01, 7.36], [-3.02, 3.24, 8.77], [-1.52, 0.0, 8.51], [-1.51, 2.02, 8.56], [-1.51, 4.47, 8.55], [-3.03, 6.48, 9.92], [-3.03, 3.25, 10.67], [-3.03, 0.0, 11.89], [-1.51, 3.24, 11.97], [-1.51, 5.2, 11.93], [-1.51, 1.29, 11.92], [-3.03, 3.24, 13.22], [-3.03, 0.0, 13.91], [-3.03, 3.24, 15.19], [-1.51, 0.0, 15.19], [-1.51, 1.96, 15.19], [-1.51, 4.52, 15.19], [-3.03, 0.0, 16.47], [-3.03, 3.24, 17.15], [-3.03, 0.0, 18.43], [-1.51, 3.24, 18.43], [-1.51, 5.21, 18.43], [-1.51, 1.28, 18.43], [-3.03, 3.24, 19.71], [-3.03, 0.0, 20.39], [-3.02, 3.25, 21.68], [-1.51, 0.0, 21.64], [-1.51, 1.96, 21.71], [-1.51, 4.53, 21.69], [-3.03, 6.47, 22.94], [-3.02, 3.27, 23.66], [-3.03, 0.02, 24.85], [-1.5, 3.24, 25.0], [-1.53, 5.25, 25.11], [-1.51, 1.24, 25.0], [-3.03, 3.08, 26.17], [-0.0, 0.01, 7.36], [-9.08, 3.24, 8.77], [-7.57, 0.0, 8.51], [-7.56, 2.02, 8.56], [-7.56, 4.47, 8.55], [-0.0, 6.48, 9.92], [-0.0, 3.25, 10.67], [-9.08, 0.0, 11.89], [-7.57, 3.24, 11.97], [-7.57, 5.2, 11.93], [-7.57, 1.29, 11.92], [0.0, 3.24, 13.22], [0.0, 0.0, 13.91], [0.0, 3.24, 15.19], [-7.57, 0.0, 15.19], [-7.57, 1.96, 15.19], [-7.57, 4.52, 15.19], [0.0, 0.0, 16.47], [0.0, 3.24, 17.15], [0.0, 0.0, 18.43], [-7.57, 3.24, 18.43], [-7.57, 5.21, 18.43], [-7.57, 1.28, 18.43], [0.0, 3.24, 19.71], [0.0, 0.0, 20.39], [-9.08, 3.24, 21.68], [-7.57, 6.48, 21.65], [-7.57, 1.95, 21.7], [-7.56, 4.53, 21.69], [-9.08, 6.48, 22.98], [-9.07, 3.25, 23.66], [-0.0, 0.01, 24.92], [-7.58, 3.25, 25.02], [-7.57, 5.26, 25.04], [-7.54, 1.24, 25.11], [-0.01, 3.24, 26.19], [-3.71, 3.05, 43.04], [-5.1, 5.01, 43.02], [-6.86, 1.09, 42.94], [-6.69, 4.15, 41.31], [-5.28, 1.94, 41.28], [-3.7, 6.32, 41.35], [-3.57, 2.87, 39.73], [-5.36, 5.44, 39.73], [-6.76, 0.89, 39.4], [-4.49, 4.15, 37.68], [-3.13, 6.12, 37.35], [-5.85, 2.19, 37.3], [-5.99, 5.22, 35.77], [-2.97, 3.07, 35.74], [-4.49, 0.93, 35.71], [-4.63, 3.96, 34.19], [-7.35, 0.03, 34.13], [-5.99, 2.0, 33.81], [-3.72, 5.25, 32.08], [-5.11, 0.71, 31.74], [-6.89, 3.27, 31.74], [-6.79, 6.3, 30.14], [-5.21, 4.2, 30.19], [-3.78, 1.99, 30.13], [-3.61, 5.1, 28.56], [-5.43, 1.1, 28.46], [-6.81, 3.06, 28.42], [-8.25, 3.05, 43.04], [-0.56, 5.01, 43.02], [-2.32, 1.09, 42.94], [-2.15, 4.15, 41.31], [-0.74, 1.94, 41.28], [-8.24, 6.32, 41.35], [-8.11, 2.87, 39.73], [-0.82, 5.44, 39.73], [-2.22, 0.89, 39.4], [-9.03, 4.15, 37.68], [-7.67, 6.12, 37.35], [-1.31, 2.19, 37.3], [-1.45, 5.22, 35.77], [-7.51, 3.07, 35.74], [-9.03, 0.93, 35.71], [-0.09, 3.96, 34.19], [-2.81, 0.03, 34.13], [-1.45, 2.0, 33.81], [-8.25, 5.24, 32.1], [-0.56, 0.7, 31.77], [-2.4, 3.25, 31.74], [-2.22, 6.33, 30.15], [-0.69, 4.18, 30.23], [-8.3, 2.0, 30.19], [-8.19, 5.04, 28.58], [-0.84, 1.15, 28.48], [-2.2, 3.14, 28.42]], "relaxed_positions_A": [[-6.06, 0.01, 7.36], [-6.05, 3.24, 8.77], [-4.54, 0.0, 8.51], [-4.54, 2.02, 8.56], [-4.54, 4.47, 8.55], [-6.06, 6.48, 9.92], [-6.05, 3.25, 10.67], [-6.05, 0.0, 11.89], [-4.54, 3.24, 11.97], [-4.54, 5.2, 11.93], [-4.54, 1.29, 11.92], [-6.05, 3.24, 13.22], [-6.05, 0.0, 13.91], [-6.05, 3.24, 15.19], [-4.54, 0.0, 15.19], [-4.54, 1.96, 15.19], [-4.54, 4.52, 15.19], [-6.05, 0.0, 16.47], [-6.05, 3.24, 17.15], [-6.05, 0.0, 18.43], [-4.54, 3.24, 18.43], [-4.54, 5.21, 18.43], [-4.54, 1.28, 18.43], [-6.05, 3.24, 19.71], [-6.05, 0.0, 20.39], [-6.06, 3.25, 21.7], [-4.54, 6.49, 21.66], [-4.54, 1.97, 21.69], [-4.55, 4.53, 21.67], [-6.06, 6.49, 22.96], [-6.07, 3.27, 23.66], [-6.05, 6.5, 24.9], [-4.55, 3.28, 24.99], [-4.52, 5.28, 25.02], [-4.56, 1.27, 24.98], [-6.03, 3.4, 26.19], [-3.03, 0.01, 7.36], [-3.02, 3.24, 8.77], [-1.52, 0.0, 8.51], [-1.51, 2.02, 8.56], [-1.51, 4.47, 8.55], [-3.03, 6.48, 9.92], [-3.03, 3.25, 10.67], [-3.03, 0.0, 11.89], [-1.51, 3.24, 11.97], [-1.51, 5.2, 11.93], [-1.51, 1.29, 11.92], [-3.03, 3.24, 13.22], [-3.03, 0.0, 13.91], [-3.03, 3.24, 15.19], [-1.51, 0.0, 15.19], [-1.51, 1.96, 15.19], [-1.51, 4.52, 15.19], [-3.03, 0.0, 16.47], [-3.03, 3.24, 17.15], [-3.03, 0.0, 18.43], [-1.51, 3.24, 18.43], [-1.51, 5.21, 18.43], [-1.51, 1.28, 18.43], [-3.03, 3.24, 19.71], [-3.03, 0.0, 20.39], [-3.03, 3.26, 21.69], [-1.51, 0.01, 21.66], [-1.51, 1.97, 21.68], [-1.51, 4.54, 21.67], [-3.03, 6.49, 22.95], [-3.02, 3.3, 23.64], [-3.03, 0.05, 24.88], [-1.51, 3.28, 25.01], [-1.53, 5.29, 25.09], [-1.51, 1.27, 24.97], [-3.04, 3.14, 26.14], [-0.0, 0.01, 7.36], [-9.08, 3.24, 8.77], [-7.57, 0.0, 8.51], [-7.56, 2.02, 8.56], [-7.56, 4.47, 8.55], [-0.0, 6.48, 9.92], [-0.0, 3.25, 10.67], [-9.08, 0.0, 11.89], [-7.57, 3.24, 11.97], [-7.57, 5.2, 11.93], [-7.57, 1.29, 11.92], [0.0, 3.24, 13.22], [0.0, 0.0, 13.91], [0.0, 3.24, 15.19], [-7.57, 0.0, 15.19], [-7.57, 1.96, 15.19], [-7.57, 4.52, 15.19], [0.0, 0.0, 16.47], [0.0, 3.24, 17.15], [0.0, 0.0, 18.43], [-7.57, 3.24, 18.43], [-7.57, 5.21, 18.43], [-7.57, 1.28, 18.43], [0.0, 3.24, 19.71], [0.0, 0.0, 20.39], [-9.08, 3.25, 21.69], [-7.57, 6.49, 21.66], [-7.57, 1.96, 21.68], [-7.57, 4.53, 21.67], [-9.08, 6.49, 22.98], [-9.07, 3.28, 23.66], [-0.0, 0.04, 24.93], [-7.58, 3.28, 25.05], [-7.58, 5.29, 25.04], [-7.55, 1.27, 25.08], [-0.03, 3.27, 26.2], [-3.71, 2.98, 43.12], [-5.09, 4.94, 43.1], [-6.85, 1.02, 43.02], [-6.68, 4.08, 41.39], [-5.27, 1.87, 41.35], [-3.7, 6.24, 41.43], [-3.56, 2.8, 39.81], [-5.35, 5.37, 39.81], [-6.75, 0.82, 39.47], [-4.48, 4.08, 37.75], [-3.12, 6.05, 37.43], [-5.84, 2.12, 37.38], [-5.98, 5.15, 35.85], [-2.96, 3.0, 35.82], [-4.48, 0.85, 35.79], [-4.62, 3.89, 34.27], [-7.34, -0.04, 34.2], [-5.98, 1.93, 33.89], [-3.7, 5.19, 32.16], [-5.1, 0.64, 31.81], [-6.88, 3.22, 31.83], [-6.77, 6.24, 30.23], [-5.21, 4.11, 30.28], [-3.76, 1.93, 30.24], [-3.59, 5.0, 28.67], [-5.39, 1.05, 28.53], [-6.81, 2.98, 28.48], [-8.25, 2.98, 43.12], [-0.55, 4.94, 43.1], [-2.31, 1.02, 43.02], [-2.14, 4.08, 41.39], [-0.73, 1.87, 41.35], [-8.24, 6.24, 41.43], [-8.1, 2.8, 39.81], [-0.81, 5.37, 39.81], [-2.21, 0.82, 39.47], [-9.02, 4.08, 37.75], [-7.66, 6.05, 37.43], [-1.3, 2.12, 37.38], [-1.44, 5.15, 35.85], [-7.5, 3.0, 35.82], [-9.02, 0.85, 35.79], [-0.08, 3.89, 34.27], [-2.8, -0.04, 34.2], [-1.44, 1.93, 33.89], [-8.23, 5.18, 32.17], [-0.55, 0.64, 31.84], [-2.37, 3.2, 31.83], [-2.21, 6.25, 30.24], [-0.68, 4.09, 30.31], [-8.27, 1.94, 30.28], [-8.16, 4.96, 28.67], [-0.81, 1.09, 28.56], [-2.2, 3.04, 28.5]], "largest_force_eV_per_A": 0.064}, "run_times": ["structure search with the learned potential PET-MAD and D3 (162 atoms): 314 s on 16 vCPUs (AMD EPYC).", "r²SCAN+rVV10 potentials and edges of a bulk crystal in our DFT code (6 atoms): 3 s on 16 vCPUs (AMD EPYC).", "HSE06 band edges of a bulk crystal in our DFT code (6 atoms): 5 s on 16 vCPUs (Intel Xeon).", "r²SCAN+rVV10 relaxation of a slab in our DFT code, 3 runs (54 to 162 atoms): 79 to 762 s each on 16 vCPUs (AMD EPYC, Intel Xeon).", "r²SCAN+rVV10 single point of a slab in our DFT code, 3 runs (54 to 162 atoms): 160 to 492 s each on 16 vCPUs (Intel Xeon)."]}